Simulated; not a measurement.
{"film": "amorphous InGaZnO₄ (cooled at 3 K/ps)", "defect": "one added F", "series": "Added F atoms in amorphous InGaZnO₄ (cooled at 3 K/ps), from site to site", "method": "Plane-wave PAW DFT in our DFT code, at the one k-point (¼, ¼, ¼) and at the film's own fixed lattice. r²SCAN found the structures, with the middle of a smooth cutoff at 330 eV in the searches and then at 540 eV. HSE06, DD-PBE0 and HISS are single points at those structures, at 510 eV. DD-PBE0 has 1/ε∞ = 0.275 of exact exchange, by the film's calculated ε∞, and HISS is a double range-separated hybrid. An even number of electrons was relaxed without spin, and then tested for a lower magnetic state in r²SCAN, but not in the hybrids. \"HSE06, relaxed\" is no single point, but has each structure converged again in HSE06. At each charge DFT relaxed starting structures about the site. Where a first round of those gave a form of the wanted sort, with an even number of electrons, a learned potential proposed more. The lowest form of that sort was taken, which needn't be the lowest in the cell. Where hops were searched, it then settled, step by step, into any lower minimum that it reaches with its charge kept, either over less than 0.2 eV or, if that minimum is no hop away, by a way no higher than its lowest hop. The film wasn't annealed about it. Only the ion F⁻ was searched, between the film's atoms or in the place of an O that it pushes out. The first starts lay within about 3.5 Å of the chosen O, and were followed wherever they relaxed to. A hop moves the defect by over 1.5 Å, or changes which anions are bonded to each other. It keeps its charge all the way, and in r²SCAN has a barrier back of at least 0.15 eV. Ways on which the charge leaves for a band weren't aimed at, and don't count. A move of under 2.5 Å counts only if the ion both loses a metal and gains one. Changing places with an O was hardly searched. A hop may only cross the void that it's in, and leaving that can take several times as much, so the lowest doesn't show how mobile it is. A hop's barrier is r²SCAN's highest saddle over the start, with no zero-point energy or correction for images. Where it has several, those within 0.1 eV of that one were tested too, and some lower ones, as where its prefactor is large. Its rate adds the waiting time over any of them that lengthens the wait by a quarter or more in some method. An untested one may still be the slowest. A rate is along that one way, and counts no time in any minimum but the start. A hop's end may fall further. A single hop may be undone, so these aren't the activation energies of diffusion. Climbing-image nudged elastic bands (NEBs) ran towards the likeliest neighbouring minima. A saddle was sought at each hump, and any that converged was relaxed down both sides, until saddles, or NEBs with no hump, joined the two ends, or a few rounds had run. The lowest hops found are given, with each sort of end in turn. Rates are from harmonic transition-state theory with quantum modes and no thermal expansion, times Skodje and Truhlar's tunnelling factor for a parabolic barrier. A prefactor is one saddle's rate divided by exp(−barrier/kT), so it includes the zero-point energy, which the barrier leaves out. Every method's rate has r²SCAN's prefactor, in which any other mode within 15 cm⁻¹ of zero counts as 15. The modes are the whole cell's, at the lower cutoff. Structures and charges are r²SCAN's. A way that was still unjoined after a few rounds of NEBs was dropped, unless those put it under every joined hop, in which case more were run. In, Ga and Zn count as bonded to O, F or N within 2.65, 2.35 and 2.5 Å, and to Cl within 0.35 more. Two anions are bonded within 2.1 Å, or 2.3 with Cl. A metal's count of O leaves out an added O₂. Its bond to O is broken or made if it passes that length by 0.15 Å on both sides.", "film's_making": "The film is modelled by 8 cubic, periodic and stoichiometric cells of 168 atoms, with no surface and no hydrogen of their own. A learned potential cooled each from a melt, at 3 K/ps from 1,900 to 700 K, at no pressure. r²SCAN relaxed the cells to zero pressure, though a cube keeps a shear stress of about 1 GPa, and aged them: it put a vacancy (neutral, and +2) or a proton at each O, or a hydride beside each metal atom, relaxed, undid that and relaxed again, and kept any form that was over 0.04 eV lower with no O–O or metal–metal bond. A wider search can still find lower ones. A sputtered or ALD film isn't made so, and its structure may differ.", "known_errors": "At 14 sites of seven such defects in two compositions, r²SCAN's search was repeated with about twice the starts and paths. Two, of F and Cl in an O's place, found lower starts and hadn't ended. Of the others' 14 lowest barriers, eight stayed within 0.05 eV, and six fell, by 3 to 23%, so a lower hop is often missed. Converged again in cells four times as large, in r²SCAN at the lower cutoff, 13 barriers moved by 0.06 eV (root mean square; 4% of their mean), and one of them by about 20%. Another, which moves 26 atoms, didn't converge there. At the same structures, 94 r²SCAN barriers, none of them O₂'s, differed in VASP by 0.05 eV (root mean square; 4% of their mean), and the oxide ion's by 9%. Against the RPA at the same structures, 131 barriers of F, Cl, N₂ and the oxide ion differed by 8% in r²SCAN, 4% in HSE06, 5% in DD-PBE0 and 14% in HISS (root mean squares, over their mean of 1.3 eV). These defects' prefactors weren't tested, and nor was the harmonic approximation.", "lab_check": "We know of no measured barrier or rate that is surely this defect's, so these values are unchecked.", "cell": {"atoms": "In24 Ga24 Zn24 O96", "side_Å": 12.95, "film's_density_g/cm³": 5.88}, "site": "cell 2, site 154, an O that was chosen at random, apart from its cell's others", "charges": [{"charge": "−1", "start": {"it_is": "a fluoride ion", "its_anions": [{"atom": "F", "its_metals_(and_how_many_O_each_has)": "Ga at 2.08 Å (5 O), Zn at 2.15 Å (4 O), Zn at 2.17 Å (4 O)", "Bader_charge_e": -0.81}]}, "search": "21 relaxations at neighbouring places, 17 NEBs and 26 saddles, some of which may be the same", "hops": [{"hop": "F moves to another place", "its_move_Å": 3.05, "its_metals": {"kept": "none", "lost": "GaZn2", "gained": "InGa"}, "saddles_on_the_way": 1, "film's_change": {"furthest_move": "F by 3.05 Å", "move_over_0.5_Å": "1 F, 6 O, 5 Zn, 1 Ga and 2 In", "bonds_broken": "1 In–O, 2 Ga–O and 7 Zn–O", "bonds_made": "1 In–O and 5 Zn–O"}, "saddle": {"its_unstable_mode_moves_most": "F", "its_anions": [{"atom": "F", "its_metals_(and_how_many_O_each_has)": "Zn at 2.00 Å (4 O), In at 2.17 Å (4 O)", "Bader_charge_e": -0.8}], "atoms_within_3.5_Å_of_the_moving_F_xyz": "F 0.00 0.00 0.00; Zn -1.73 -0.96 0.29; In 1.64 -0.04 1.42; O 2.51 0.86 -0.22; O -1.62 -1.80 -1.46; O -1.92 0.15 2.09; Zn -0.66 2.41 -1.42; O 0.73 -1.57 2.40; Zn -0.38 -1.20 -2.78; O 0.75 2.96 -0.20; O 0.97 1.66 2.43; O -0.06 1.29 -2.89; Ga 2.82 -0.26 -1.60; Ga -2.63 1.65 1.15; O -3.40 0.15 -0.08; O -1.71 -2.83 1.05; Ga 0.11 3.14 1.49", "imaginary_wavenumber_cm⁻¹": 41}, "end": {"it_is": "a fluoride ion", "its_anions": [{"atom": "F", "its_metals_(and_how_many_O_each_has)": "Ga at 2.08 Å (4 O), In at 2.21 Å (4 O)", "Bader_charge_e": -0.81}]}, "end_over_the_start_eV": {"r²SCAN": -0.1, "HSE06": -0.13, "DD-PBE0": -0.16, "HISS": -0.36, "HSE06, relaxed": -0.13}, "barrier_eV": {"r²SCAN": 0.7, "HSE06": 0.67, "DD-PBE0": 0.66, "HISS": 0.6, "HSE06, relaxed": 0.67}, "barrier's_range_across_methods": {"eV": 0.1, "percent_of_their_mean": 16}, "zero-point_change_eV": 0.03, "rates": {"100 °C": {"prefactor_THz": 3.8, "log10_of_the_rate_per_second": {"r²SCAN": 3.1, "HSE06": 3.6, "DD-PBE0": 3.6, "HISS": 4.5, "HSE06, relaxed": 3.5}, "range_in_decades": 1.4}, "250 °C": {"prefactor_THz": 4.6, "log10_of_the_rate_per_second": {"r²SCAN": 5.9, "HSE06": 6.2, "DD-PBE0": 6.3, "HISS": 6.9, "HSE06, relaxed": 6.2}, "range_in_decades": 1.0}, "400 °C": {"prefactor_THz": 5.0, "log10_of_the_rate_per_second": {"r²SCAN": 7.4, "HSE06": 7.7, "DD-PBE0": 7.7, "HISS": 8.2, "HSE06, relaxed": 7.7}, "range_in_decades": 0.8}}, "notes": ["Much of the cell rearranges on the way, so its barrier and prefactor may depend strongly on the cell's size."]}, {"hop": "F moves to another place", "its_move_Å": 4.63, "its_metals": {"kept": "none", "lost": "GaZn2", "gained": "In2"}, "saddles_on_the_way": 2, "film's_change": {"furthest_move": "F by 4.63 Å", "move_over_0.5_Å": "1 F, 1 O and 1 Zn", "bonds_broken": "1 Ga–O and 1 Zn–O", "bonds_made": "1 In–O"}, "saddle": {"its_unstable_mode_moves_most": "F", "its_anions": [{"atom": "F", "its_metals_(and_how_many_O_each_has)": "Zn at 2.01 Å (5 O), Zn at 2.02 Å (3 O)", "Bader_charge_e": -0.8}], "atoms_within_3.5_Å_of_the_moving_F_xyz": "F 0.00 0.00 0.00; Zn 1.52 -0.53 -1.20; Zn 0.64 -0.71 1.78; O -2.19 0.87 1.23; O 2.30 -1.16 0.84; O 0.21 -0.35 -2.74; O 1.72 1.63 -1.61; O -1.47 1.92 -1.64; In -2.79 0.48 -0.74; Zn 0.97 2.80 -0.23; O -0.12 -2.50 1.62; Ga 0.05 1.46 -2.62; O -0.17 0.39 3.12; Ga -0.94 1.98 2.32; O -0.66 3.13 0.83", "imaginary_wavenumber_cm⁻¹": 58}, "end": {"it_is": "a fluoride ion", "its_anions": [{"atom": "F", "its_metals_(and_how_many_O_each_has)": "In at 2.27 Å (5 O), In at 2.32 Å (5 O)", "Bader_charge_e": -0.82}]}, "end_over_the_start_eV": {"r²SCAN": 0.11, "HSE06": 0.12, "DD-PBE0": 0.13, "HISS": 0.07, "HSE06, relaxed": 0.13}, "barrier_eV": {"r²SCAN": 0.79, "HSE06": 0.85, "DD-PBE0": 0.86, "HISS": 0.89, "HSE06, relaxed": 0.85}, "barrier's_range_across_methods": {"eV": 0.1, "percent_of_their_mean": 12}, "zero-point_change_eV": 0.0, "rates": {"100 °C": {"prefactor_THz": 7.8, "log10_of_the_rate_per_second": {"r²SCAN": 2.2, "HSE06": 1.4, "DD-PBE0": 1.2, "HISS": 0.9, "HSE06, relaxed": 1.4}, "range_in_decades": 1.3}, "250 °C": {"prefactor_THz": 8.2, "log10_of_the_rate_per_second": {"r²SCAN": 5.3, "HSE06": 4.7, "DD-PBE0": 4.6, "HISS": 4.4, "HSE06, relaxed": 4.7}, "range_in_decades": 0.9}, "400 °C": {"prefactor_THz": 8.4, "log10_of_the_rate_per_second": {"r²SCAN": 7.0, "HSE06": 6.5, "DD-PBE0": 6.5, "HISS": 6.3, "HSE06, relaxed": 6.5}, "range_in_decades": 0.7}}}], "barriers_of_the_other_hops_that_were_found,_in_r²SCAN_at_the_lower_cutoff_eV": [1.48, 1.7, 1.83], "notes": ["r²SCAN's search also met a minimum 0.11 eV under the start, with the defect 3.0 Å away and 15 of the atoms moved by over 0.5 Å. That may be a gain of the film's own."]}], "note_on_the_runs": "A run of rough relaxations has up to four, with the time of all and the steps of the longest.", "run_times": ["rough r²SCAN relaxations of a search, in our DFT code, 6 runs (169 atoms): 211 to 1,036 s each on 4 vCPUs (AMD EPYC, Intel Xeon).", "rough r²SCAN bands, with their saddles and descents, in our DFT code, 17 runs (169 atoms): 250 to 7,680 s each on 4 vCPUs (AMD EPYC, Intel Xeon).", "r²SCAN saddle search and single point, in our DFT code, 2 runs (169 atoms): 290 to 353 s each on 8 vCPUs (AMD EPYC 9755).", "single points in HSE06, DD-PBE0, HISS, with the search for lower states, in our DFT code, 4 runs (169 atoms): 40 to 47 s each on one H100.", "HSE06 saddle search and single point, in our DFT code, 2 runs (169 atoms): 27 to 33 s each on one H100.", "r²SCAN relaxation and single point, in our DFT code, 2 runs (169 atoms): 215 to 496 s each on 8 vCPUs (AMD EPYC 9755, Intel Xeon).", "HSE06 relaxation and single point, in our DFT code, 2 runs (169 atoms): 27 to 29 s each on one H100.", "the whole cell's rough r²SCAN force constants, by finite differences, in our DFT code, 4 runs (169 atoms): 211 to 228 s each on one H100.", "single points in r²SCAN, HSE06, DD-PBE0, HISS, with the search for lower states, in our DFT code, 2 runs (169 atoms): 49 to 59 s each on one H100."]}